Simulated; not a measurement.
{"formula": "LaY7O12", "space_group": "I2_12_12_1", "property": "band gap", "method": {"name": "HSE06, without phonons or spin–orbit coupling, but for the values that name the coupling", "program": "dft"}, "notes": ["Coordinates of k are in the reciprocal axes of the conventional cell."], "structure": {"cell": {"a": 10.697, "b": 10.707, "c": 10.721}, "sites": [["La", "4c", 0, 0.25, 0.2214], ["Y", "4a", 0.2852, 0, 0.25], ["Y", "4a", 0.7786, 0, 0.25], ["Y", "4b", 0.25, 0.214, 0], ["Y", "4b", 0.25, 0.7178, 0], ["Y", "4c", 0, 0.25, 0.7172], ["Y", "8d", 0.0025, 0.4989, 0.9955], ["O", "8d", 0.0977, 0.141, 0.869], ["O", "8d", 0.104, 0.3658, 0.3765], ["O", "8d", 0.1289, 0.4001, 0.6432], ["O", "8d", 0.1335, 0.0897, 0.134], ["O", "8d", 0.1394, 0.1305, 0.5988], ["O", "8d", 0.146, 0.3711, 0.0971]], "relaxed_in": "r²SCAN", "starting_structure": "a guess, made by putting other elements into another crystal's structure, and relaxing or resizing it with learned potentials"}, "values": {"band_gap_eV": 5.32, "gap_type": "indirect", "valence_top_at": "zone-boundary point k = (0, 0, 1)", "conduction_bottom_at": "Γ", "least_direct_gap_eV": 5.45, "least_direct_gap_at": "Γ", "band_gap_with_spin_orbit_eV": 5.3}, "ground_state": {"method": "r²SCAN", "program": "dft", "energy_above_hull_meV_per_atom": 13, "band_gap_eV": 4.31, "magnetic_order": "none"}, "notes_on_the_results": {"notes": ["The gap with spin–orbit coupling is HSE06's, less the 0.02 eV that the coupling takes from the gap in r²SCAN on this structure."], "on_the_method": {"known_error": "In our tests on crystals other than halides to which it gave 4 to 6 eV, HSE06 missed 14 measured band gaps by 0.4 eV on average, nearly always too narrow, and 28 edges of absorption by as much, either way."}}, "run_times": {"this_property": ["HSE06 single point with band energies (40 atoms, 2×2×2 k-mesh, bands at 1 k-point): 36 s on 16 vCPUs (AMD EPYC).", "r²SCAN+SOC single point with band energies (40 atoms, 3×3×3 k-mesh, with a search for the band edges over many further k-points): 2.2 min on 16 vCPUs (AMD EPYC).", "Together these used 46 vCPU-minutes.", "Of these, the runs added for a study of the band edges with spin–orbit coupling (methods run: r²SCAN+SOC) used 36 vCPU-minutes.", "A calculation may also rest on runs that weren't added for it."]}}